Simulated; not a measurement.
{"material": "Fm-3m TaN(100) on Fdd2 Ba₃P₄(100)", "family": "metals on semiconductors and insulators", "design": {"substrate": "Ba3P4", "film": "TaN Fm-3m", "fit": 1}, "method": "One abrupt interface between two stoichiometric slabs in vacuum, at 0 K, with the film strained to the substrate. Indices are on the axes of each space group's standard setting. Each crystal was relaxed beforehand in r²SCAN+rVV10 in VASP. The learned potential PET-MAD ranked its faces and endings, and with D3 chose the arrangement, and but for magnetic metals and some other magnets set the film's thinning and inner displacements and each slab's far face, which DFT holds as they are. r²SCAN+rVV10 in our DFT code (PAW, 480 eV, dipole correction) relaxed up to 6 Å on each side of the interface, and the same atoms of each slab alone, for up to three pairs of endings. The values are those of the pair with the highest work of separation less the cost of its two cuts, which is the potential's less what the bare slabs gain in DFT. That pair's bare substrate is then looked up in a table, made once beforehand, of the slabs that this library's calculations relaxed for the same cut of that face. The lowest in the same cell and on the same k-mesh is taken, unless one on another mesh, or in a smaller cell that tiles this one, is clearly lower. Any with more paired anions is passed over. The table's slab is run as it stands, in this cell and on this k-mesh, and here it's 0.38 J/m² lower than the search's own. So the work of separation, the substrate's bare levels and the dipole are that slab's. The bare film is the search's own, and may not be its lowest. The field that carries the joined cell's band edges to the interface is still fitted with the search's own slab. Band edges are those of the unstrained bulk crystals in HSE06, plus any spin–orbit shift, lined up by the atoms' potentials in each slab's middle, and followed to the interface along any field there. The spin–orbit shifts of Ba₃P₄ are from r²SCAN in VASP.", "check_against_measurements": {"summary": "The barriers were compared with published measurements on 249 pairs, whatever face was measured and with a pair's two barriers related by its measured gap, and were 0.45 eV off for electrons and 0.53 for holes (root mean square), with the largest misses on wide gaps. Their differences between two substrates under one metal beat predicting none, though for electrons only narrowly without the gaps of over 5 eV, but those between two metals on one substrate didn't: they were 0.44 eV off against 0.38, though 70% of those measured at 0.2 eV or more had the right sign. The works were compared with those of 62 pairs, mostly from liquid drops on ceramics or glass and then raised by 28% (the median by which the solid metals' calculated surface energies exceed their liquids' measured surface tensions), and were 0.76 J/m² too high on average, most of all on nitrides, SiC and diamond, and their differences were worse than predicting none (1.04 against 0.54 J/m²). The dipole is unchecked. Where two metals' barriers were calculated to differ by 0.65 eV or more, the measured difference was typically a third of that, so a ranking of metals is the calculation's, and may not hold in real contacts. The 25 electron barriers that were calculated at 0.6 eV or less, with 1.5 eV or more for holes, were 0.5 eV too low on average. About a fifth of the library was added after this comparison: most of its magnets, ordered alloys and semimetals, every crystal of over 24 atoms, and those with Pr, Nd or a noble gas. Eleven electron barriers with those metals, seven of them Cr's, were then 0.77 eV off, or 0.43 without Cr on BN, which was 2.2 eV too low. Three more were stopped unfinished.", "properties": {"electron barrier": {"bar": "missed, with an error in a change of substrate of 0.63 eV, against a bar of 0.40 and 1.31 for predicting no change", "least_change_taken_as_resolved": "0.65 eV"}, "hole barrier": {"bar": "missed, with an error in a change of substrate of 0.80 eV, against a bar of 0.40 and 1.71 for predicting no change", "least_change_taken_as_resolved": "0.8 eV"}}, "failed": {"a barrier's change between two metals on one substrate": "an error of 0.44 eV, against a bar of 0.40 and 0.38 for predicting no change", "work of separation": "an error in a change of 1.04 J/m², against a bar of 0.45 and 0.54 for predicting no change"}}, "known_limit": "Against measurements of liquid metals on crystals with a gap, this method's works of separation did worse than predicting no change. They are those of ideal, clean faces, and can be many times the measured ones, above all on diamond, SiC and nitrides. Our DFT code often warns that a k-mesh, which is shifted off Γ, lacks the crystal's symmetry. For 107 bulk crystals with that warning, the HSE06 gaps were within 0.1 eV of VASP's. Its effect on the slabs is untested.", "warnings": ["Nothing tests how far the two crystals would react in time, or whether this interface could be grown. Other faces, endings or oxygen contents can give very different values."], "caution": "Some of these results are doubtful; see the notes after them.", "substrate": {"formula": "Ba3P4", "space_group": "Fdd2", "lattice_lengths_A": [14.824, 18.217, 6.184], "face": "(100)", "cells_in_the_ending": 1, "outer_planes_before_relaxing": "P, P at 1.1 Å, Ba₃ at 2.3 Å (the cut goes through a plane of P₂, and leaves it partly filled, with P)", "on_the_relaxed_bare_face": "each element's outermost atom lies at a depth of 0.0 Å for P and 0.9 Å for Ba", "hse06_gap_eV": 1.07, "r2scan_rvv10_gap_without_spin_orbit_coupling_eV": 0.64, "spin_orbit_coupling_included": true, "bare_ionisation_energy_eV": 3.2, "bare_electron_affinity_eV": 2.13}, "film": {"formula": "TaN", "space_group": "Fm-3m", "lattice_lengths_A": [4.389, 4.389, 4.389], "face": "(100)", "cells_in_the_ending": 1, "outer_planes_before_relaxing": "TaN, TaN at 2.2 Å", "on_the_relaxed_bare_face": "each element's outermost atom lies at a depth of 0.0 Å for N and 0.4 Å for Ta", "note": "The lattice lengths are the unstrained crystal's, and the bare levels the strained film's.", "bare_work_function_eV": 3.08}, "fit": "6 cells of TaN(100) on 1 of Ba₃P₄(100), with [01-1] along [001], in 56.3 Å² and 114 atoms; the film is strained by −0.4% and −2.2% in the plane and +0.9% along its normal", "values": {"electron_barrier_eV": 0.66, "hole_barrier_eV": 0.41, "work_of_separation_J_per_m2": 1.01, "shortest_distance_across_A": 2.68, "interface_dipole_eV": 0.3}, "standard_errors": {"electron_barrier_eV": 0.06, "hole_barrier_eV": 0.06, "interface_dipole_eV": 0.06}, "definitions": {"electron_barrier_eV": "The substrate's conduction edge less the Fermi level.", "hole_barrier_eV": "The Fermi level less the substrate's valence edge.", "work_of_separation_J_per_m2": "The energy to part the interface into two relaxed slabs, with the film still strained.", "shortest_distance_across_A": "The shortest distance between an atom of the substrate and one of the film.", "interface_dipole_eV": "How far joining raises the film's levels against the substrate's, from where a common vacuum level puts them.", "standard_errors": "Rough allowances for tied endings, a field in a slab, charge in r²SCAN's bands or a semimetal's gap on the k-mesh. They aren't statistical, and leave out the method's own error."}, "search": ["the learned potential PET-MAD, with D3's dispersion, relaxed 32 placings, and has a work of separation of 0.85 J/m² for this one, against its own bare slabs", "Ba₃P₄ ends, before relaxing and in one cell of its face, in P, P at 1.1 Å, Ba₃ at 2.3 Å (the cut goes through a plane of P₂, and leaves it partly filled, with P)", "TaN ends, before relaxing and in one cell of its face, in TaN, TaN at 2.2 Å"], "other_endings": [], "bonding": "shortest distance across 2.68 Å (Ta–P, the film's atom first); contacts within 1.17 times their covalent radii and 0.7 Å of both atoms' shortest: Ta–P 7.1 per nm² at 2.68–2.69 Å, N–Ba 3.6 per nm² at 3.13–3.29 Å", "structure": {"cell_A": [[6.184, 0.0, 0.0], [3.092, 9.109, 0.0], [0.0, 0.0, 50.4]], "symbols": "P P Ba Ba Ba P P P P Ba Ba Ba P P P P Ba Ba Ba P P P P Ba Ba Ba P P P P Ba Ba Ba P P P P Ba Ba Ba P P Ta N Ta N Ta N Ta N Ta N Ta N Ta N Ta N Ta N Ta N Ta N Ta N Ta N Ta N Ta N Ta N Ta N Ta N Ta N Ta N Ta N Ta N Ta N Ta N Ta N Ta N Ta N Ta N Ta N Ta N Ta N Ta N Ta N Ta N Ta N Ta N", "substrate_atoms": 42, "positions_from_the_learned_potential_A": [[4.9, 2.94, 7.4], [5.08, 4.74, 8.53], [5.09, 7.51, 9.62], [2.02, 3.93, 8.72], [4.99, 1.71, 10.08], [4.45, 4.7, 10.8], [1.82, 1.35, 10.94], [2.81, 6.13, 11.31], [3.12, 0.0, 12.14], [6.24, 5.98, 13.15], [0.0, 0.0, 13.24], [3.15, 3.08, 13.32], [6.15, 9.05, 14.4], [6.31, 3.16, 14.68], [4.77, 7.72, 15.51], [7.69, 4.5, 15.8], [7.78, 7.63, 16.87], [4.64, 4.55, 16.95], [1.6, 1.48, 17.03], [7.69, 4.61, 18.1], [4.77, 1.39, 18.38], [6.31, 5.95, 19.22], [6.15, 0.06, 19.5], [3.15, 6.03, 20.58], [3.1, 0.0, 20.65], [6.24, 3.08, 20.73], [9.24, 9.05, 21.81], [3.22, 3.16, 22.09], [7.86, 7.72, 22.93], [4.6, 4.5, 23.21], [4.77, 7.51, 24.15], [7.71, 4.55, 24.34], [4.63, 1.51, 24.32], [4.64, 4.49, 25.56], [1.6, 1.48, 25.63], [3.16, 5.66, 26.72], [2.9, 0.01, 26.6], [5.84, 6.12, 28.37], [8.96, 8.64, 27.06], [2.59, 2.92, 28.34], [3.43, 0.04, 28.85], [4.44, 9.07, 29.5], [5.87, 5.99, 42.63], [4.33, 4.48, 43.0], [4.37, 4.49, 40.7], [5.91, 6.01, 40.44], [5.87, 6.0, 38.2], [4.32, 4.48, 38.44], [4.3, 4.54, 36.21], [5.96, 5.94, 35.89], [5.93, 5.95, 33.65], [4.29, 4.52, 33.93], [4.34, 4.48, 31.7], [5.89, 6.0, 31.32], [2.78, 5.99, 42.63], [7.42, 4.48, 43.0], [7.46, 4.49, 40.7], [2.82, 6.01, 40.44], [2.78, 6.0, 38.2], [7.41, 4.48, 38.44], [7.48, 4.43, 36.21], [2.73, 6.05, 35.91], [2.77, 6.06, 33.68], [7.5, 4.44, 33.93], [7.44, 4.46, 31.69], [2.84, 5.98, 31.35], [8.97, 9.03, 42.63], [7.42, 7.51, 43.0], [7.46, 7.52, 40.7], [9.01, 9.04, 40.44], [8.96, 9.04, 38.2], [7.41, 7.52, 38.44], [7.38, 7.57, 36.22], [9.06, 8.98, 35.96], [9.06, 8.98, 33.77], [7.37, 7.6, 33.97], [7.48, 7.41, 31.77], [8.87, 9.03, 31.61], [5.87, 9.03, 42.63], [4.33, 7.51, 43.0], [4.37, 7.52, 40.7], [5.91, 9.04, 40.44], [5.87, 9.04, 38.2], [4.32, 7.52, 38.44], [4.4, 7.44, 36.22], [5.82, 9.11, 35.99], [2.71, 0.0, 33.82], [4.42, 7.45, 33.98], [4.35, 7.57, 31.68], [6.01, 9.01, 31.76], [5.87, 2.96, 42.63], [4.33, 1.44, 43.0], [4.37, 1.45, 40.7], [5.91, 2.97, 40.44], [5.87, 2.96, 38.2], [4.32, 1.45, 38.44], [4.4, 1.4, 36.22], [5.82, 3.04, 35.9], [5.85, 3.0, 33.68], [4.41, 1.38, 33.96], [4.35, 1.52, 31.74], [5.92, 2.96, 31.37], [2.78, 2.96, 42.63], [1.24, 1.44, 43.0], [1.27, 1.45, 40.7], [2.82, 2.97, 40.44], [2.78, 2.96, 38.2], [1.22, 1.45, 38.44], [1.2, 1.53, 36.22], [2.87, 2.92, 35.9], [2.83, 2.9, 33.66], [1.18, 1.53, 34.0], [1.24, 1.37, 31.7], [2.78, 2.96, 31.33]], "relaxed_positions_A": [[4.9, 2.94, 7.4], [5.08, 4.74, 8.53], [5.09, 7.51, 9.62], [2.02, 3.93, 8.72], [4.99, 1.71, 10.08], [4.45, 4.7, 10.8], [1.82, 1.35, 10.94], [2.81, 6.13, 11.31], [3.12, 0.0, 12.14], [6.24, 5.98, 13.15], [0.0, 0.0, 13.24], [3.15, 3.08, 13.32], [6.15, 9.05, 14.4], [6.31, 3.16, 14.68], [4.77, 7.72, 15.51], [7.69, 4.5, 15.8], [7.78, 7.63, 16.87], [4.64, 4.55, 16.95], [1.6, 1.48, 17.03], [7.69, 4.61, 18.1], [4.77, 1.39, 18.38], [6.31, 5.95, 19.22], [6.15, 0.06, 19.5], [3.15, 6.03, 20.58], [3.1, 0.0, 20.65], [6.24, 3.08, 20.73], [9.24, 9.05, 21.81], [3.22, 3.16, 22.09], [7.86, 7.72, 22.93], [4.6, 4.5, 23.21], [4.75, 7.53, 24.2], [7.77, 4.53, 24.49], [4.69, 1.5, 24.33], [4.68, 4.51, 25.67], [1.63, 1.46, 25.6], [3.26, 5.67, 26.94], [3.01, 0.03, 26.51], [6.07, 6.44, 28.42], [9.15, 8.78, 27.42], [3.03, 2.64, 28.28], [4.11, 0.02, 29.87], [4.93, 9.14, 29.86], [5.72, 6.06, 43.0], [4.18, 4.54, 43.37], [4.21, 4.55, 41.06], [5.76, 6.07, 40.8], [5.72, 6.06, 38.57], [4.17, 4.55, 38.81], [4.52, 4.6, 36.59], [6.05, 6.08, 36.15], [6.02, 6.12, 33.94], [4.47, 4.58, 34.1], [4.48, 4.57, 31.95], [6.04, 6.07, 31.52], [2.63, 6.06, 43.0], [7.27, 4.54, 43.37], [7.31, 4.55, 41.06], [2.67, 6.07, 40.8], [2.62, 6.06, 38.57], [7.26, 4.55, 38.81], [7.61, 4.6, 36.59], [2.95, 6.07, 36.17], [2.93, 6.14, 33.94], [7.57, 4.59, 34.1], [7.58, 4.58, 31.95], [2.95, 6.09, 31.56], [8.81, 9.09, 43.0], [7.27, 7.58, 43.37], [7.31, 7.59, 41.06], [8.85, 9.11, 40.8], [8.81, 9.1, 38.57], [7.26, 7.58, 38.81], [7.62, 7.57, 36.6], [9.15, 9.14, 36.38], [9.07, 9.19, 34.19], [7.55, 7.65, 34.29], [7.58, 7.58, 32.03], [9.16, 9.13, 32.15], [5.72, 9.09, 43.0], [4.18, 7.58, 43.37], [4.21, 7.59, 41.06], [5.76, 9.11, 40.8], [5.72, 9.1, 38.57], [4.17, 7.58, 38.81], [4.52, 7.57, 36.6], [6.05, 9.15, 36.45], [2.81, -0.02, 34.34], [4.42, 7.6, 34.29], [4.53, 7.58, 32.02], [6.05, 9.15, 32.36], [5.72, 3.02, 43.0], [4.18, 1.51, 43.37], [4.21, 1.51, 41.06], [5.76, 3.03, 40.8], [5.72, 3.03, 38.57], [4.17, 1.51, 38.81], [4.53, 1.62, 36.6], [6.04, 3.11, 36.16], [6.03, 3.03, 33.94], [4.43, 1.53, 34.28], [4.49, 1.59, 32.02], [6.04, 3.09, 31.54], [2.63, 3.02, 43.0], [1.09, 1.51, 43.37], [1.12, 1.51, 41.06], [2.67, 3.03, 40.8], [2.62, 3.03, 38.57], [1.07, 1.51, 38.81], [1.41, 1.62, 36.6], [2.95, 3.1, 36.18], [2.93, 3.04, 33.94], [1.38, 1.56, 34.29], [1.43, 1.59, 32.01], [2.95, 3.09, 31.54]], "largest_force_eV_per_A": 0.079}, "notes_on_the_results": {"warnings": ["The slab of Ba₃P₄ carries a field, by which its levels are put 0.37 eV higher at the interface than in its middle. The values are less sure for that.", "Alone, the slab of Ba₃P₄ has states deep in its gap, as a face that isn't fully reconstructed does. Its bare levels, the dipole and the work may therefore be far from a real surface's, and so may the line-up where the crystals hardly bond.", "The joined cell has rearranged, moving an atom of P in Ba₃P₄ by 1.5 Å, and another search could end elsewhere.", "The crystals have begun to react or mix, and the values include that. These atoms have lost at least half of their shortest bonds to their own crystal, and are bonded to the other: 1 P of Ba₃P₄ (from P to Ta).", "Alone, the slab of Ba₃P₄ has rearranged, moving an atom of P by 2.4 Å. Its bare levels are that slab's, and the work is measured against it.", "The method joins the film to the table's slab again only where under 0.5 J/m² of work is left, so this joined cell is the search's own, and may not be the lowest. A lower one would have a higher work, and could have another line-up and dipole.", "The comparison with measurements had each search's own bare slabs and joined cell, so it doesn't test a work that is found this way."]}, "run_times": ["structure search with the learned potential PET-MAD and D3 (114 atoms): 166 s on 16 vCPUs (AMD EPYC).", "r²SCAN+rVV10 potentials and edges of a bulk crystal in our DFT code (14 atoms): 18 s on 16 vCPUs (Intel Xeon).", "HSE06 band edges of a bulk crystal in our DFT code (14 atoms): 19 s on 16 vCPUs (AMD EPYC).", "r²SCAN+rVV10 relaxation of a slab in our DFT code, 5 runs (42 to 114 atoms): 79 to 1,285 s each on 16 vCPUs (Intel Xeon).", "r²SCAN+rVV10 single point of a slab in our DFT code, 3 runs (42 to 114 atoms): 50 to 261 s each on 16 vCPUs (Intel Xeon).", "r²SCAN+rVV10 single point of the table's slab in our DFT code (42 atoms): 100 s on 16 vCPUs (Intel Xeon).", "HSE06 band edges of Ba₃P₄, at listed points and over the zone, in our DFT code (14 atoms): 31 s on 16 vCPUs (AMD EPYC)."]}